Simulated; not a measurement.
{"formula": "AgAuBr4", "space_group": "C2/c", "property": "orbital make-up of the electronic states", "method": {"name": "r²SCAN+rVV10, with Löwdin's projections of the states", "program": "our DFT code", "known_error": "In our tests on 61 crystals, our DFT code and VASP agreed within 0.05 eV on a centre and 1 point on a share nine times in ten, but another choice of orbitals often changes a share by 10 to 60% of itself, and typically moves a centre by 0.1 eV, or by 0.3 for an early metal's d and 0.7 for a metal's p."}, "notes": ["Our DFT code projects the states on free atoms' orbitals, made orthogonal by Löwdin's method, and our own script averages over energy, so counts and shares are approximate.", "A shell's centre is the mean energy of the middle 80% of its filled states, over all its element's atoms, and its marks are the means around their 10% and 90% points. Its count includes its share of the bonds, so a formally empty shell has one too.", "Energies are from the valence-band top, and states are counted down to −12 eV, or −17 for Br 4p. A shell may have gaps between its marks, so its centre is a mean and needn't be a level. Weight in a distant band can pull a mark far out, and the centre too.", "The shares of the highest filled and the lowest empty state are means over any states that are degenerate with them. Those within 0.3 eV can differ, since a flatter band nearby can outweigh that state.", "The rest of the states lies in shells that aren't named, such as most elements' outer s, or in no orbital, as between the atoms. Most metals' empty p shells aren't projected on, so their neighbours' counts and shares take in part of that weight.", "These states are calculated without spin–orbit coupling, which would split Au 5d and Br 4p.", "The remaining notes are on the crystal's structure and ground state.", "r²SCAN+rVV10 puts Cu's and Ag's filled d levels too high, so such a compound's gap is typically 1 to 2 eV too narrow, and can close."], "structure": {"cell": {"a": 13.212, "b": 4.137, "c": 13.594, "beta": 117.31}, "sites": [["Ag", "4e", 0, 0.4809, 0.25], ["Au", "4a", 0, 0, 0], ["Br", "8f", 0.1216, 0.0108, 0.4072], ["Br", "8f", 0.142, 0.3278, 0.6522]], "relaxed_in": "r²SCAN+rVV10", "starting_structure": "a guess, made by putting other elements into another crystal's structure, and relaxing or resizing it with learned potentials"}, "values": {"filled_shells": {"Ag 4d": {"electrons_per_atom": 9.9, "centre_eV": -2.17, "lower_mark_eV": -3.4, "upper_mark_eV": -0.6}, "Au 5d": {"electrons_per_atom": 9.2, "centre_eV": -4.47, "lower_mark_eV": -6.0, "upper_mark_eV": -2.2}, "Br 4p": {"electrons_per_atom": 5.3, "centre_eV": -2.6, "lower_mark_eV": -5.2, "upper_mark_eV": -0.7}}, "shares_within_0.3_eV_of_the_valence_band_top_percent": {"Br 4p": 64, "Ag 4d": 33, "Au 5d": 2, "the rest": 1}, "shares_within_0.3_eV_of_the_conduction_band_bottom_percent": {"Br 4p": 67, "Au 5d": 28, "Ag 4d": 1, "the rest": 4}, "shares_of_the_highest_filled_state_percent": {"Br 4p": 64, "Ag 4d": 31, "Au 5d": 5}, "shares_of_the_lowest_empty_state_percent": {"Br 4p": 66, "Au 5d": 29, "Ag 4d": 1, "the rest": 4}}, "ground_state": {"method": "r²SCAN+rVV10", "program": "our DFT code", "energy_above_hull_meV_per_atom": 0, "magnetic_order": "none"}, "run_times": {"this_property": ["Our DFT code, r²SCAN+rVV10 single point with density of states (12 atoms, 8×8×8 k-mesh, 14×14×14 k-mesh for the density of states): 2.8 min on 16 vCPUs (Intel Xeon)."]}}